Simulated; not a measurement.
{"material": "amorphous Si₉₅Al₅ oxynitride with 23% N", "family": "silicate, aluminate and oxynitride glasses", "design": {"Al": 5, "Mg": 0, "Sr": 0, "La": 0, "Y": 0, "Sc": 0, "Ta": 0, "Ti": 0, "nitrogen": 23}, "nominal_atomic_percent": {"Si": 34.28, "Al": 1.8, "O": 49.22, "N": 14.7}, "method": "One small cell of this glass, which a learned potential quenched from the melt. r²SCAN in the DFT code relaxed the atoms without spin, in a cell whose volume the potential had set, and HSE06 was run on the result. A gap lies between a cell's highest filled and lowest empty levels at Γ, so tail and defect states count. The formation energy is from the elements' crystals and O₂ and N₂ molecules, with no correction. The quench is many orders of magnitude faster than any real melt's, and the glass has no hydrogen or pores, so a deposited film may be denser or lighter. This composition may crystallise, unmix or lose nitrogen when it is really melted.", "check_against_measurements": "None of these values has been checked against measurements.", "atoms_in_the_cell": {"Al": 1, "N": 11, "O": 39, "Si": 27}, "shows_crystalline_order": false, "formation_energy_ev_per_atom": -2.44, "r2scan_gap_ev": 3.84, "hse06_gap_ev": 4.797, "relaxation": {"converged": true, "steps": 4, "energy_change_ev": -0.075, "largest_force_left_ev_per_angstrom": 0.057}, "structure_from_the_learned_potential": {"cubic_cell_side_angstrom": 10.171, "positions_angstrom": {"Al": [[3.628, 5.625, 0.038]], "N": [[9.312, 0.659, 4.731], [7.884, 5.856, 0.108], [3.493, 1.536, 8.77], [6.29, 7.825, 1.375], [5.535, 8.626, 4.305], [1.577, 1.431, 3.544], [4.798, 9.507, 9.724], [0.339, 6.674, 1.327], [9.302, 0.404, 7.734], [1.749, 4.25, 3.045], [6.686, 4.581, 7.749]], "O": [[7.479, 9.435, 6.119], [7.528, 2.538, 1.245], [5.083, 1.725, 0.89], [6.014, 2.699, 3.236], [5.492, 5.379, 0.209], [9.561, 1.447, 0.022], [6.772, 5.268, 2.627], [9.017, 7.864, 7.752], [2.014, 2.386, 0.909], [4.397, 9.878, 6.707], [9.763, 4.11, 0.741], [3.069, 8.081, 5.384], [6.162, 1.876, 8.715], [6.63, 0.195, 2.34], [2.708, 5.4, 5.416], [6.813, 6.867, 5.979], [0.038, 5.824, 8.835], [7.475, 1.95, 6.432], [7.481, 9.353, 9.433], [0.928, 6.936, 6.452], [6.18, 7.211, 8.785], [7.786, 8.183, 3.675], [2.158, 0.954, 6.32], [3.483, 7.113, 9.344], [1.453, 6.859, 3.725], [3.761, 0.325, 4.314], [0.157, 9.523, 2.339], [3.258, 2.888, 4.967], [2.189, 8.812, 0.762], [9.95, 8.869, 9.948], [2.999, 6.012, 1.596], [3.025, 4.174, 9.483], [8.925, 5.507, 6.509], [1.07, 2.478, 8.555], [6.842, 4.416, 5.061], [2.407, 9.331, 8.357], [4.499, 4.745, 3.693], [8.647, 2.985, 8.438], [9.915, 2.2, 2.367]], "Si": [[1.598, 5.937, 2.362], [6.63, 5.673, 9.083], [8.948, 9.178, 8.708], [9.769, 1.8, 8.61], [9.851, 6.526, 7.396], [9.096, 2.639, 0.992], [6.658, 6.139, 1.299], [3.041, 4.319, 4.266], [3.203, 8.66, 9.631], [7.316, 5.354, 6.287], [6.297, 1.745, 1.965], [6.483, 8.806, 2.824], [6.176, 8.482, 9.859], [7.152, 2.796, 7.8], [0.056, 0.627, 3.406], [1.428, 2.686, 2.396], [3.1, 0.368, 7.524], [2.411, 2.697, 9.486], [6.999, 8.246, 5.146], [4.217, 9.217, 5.191], [4.957, 1.101, 9.55], [0.605, 8.482, 1.11], [6.029, 4.261, 3.681], [2.659, 1.394, 4.823], [9.604, 5.668, 0.188], [8.457, 0.604, 6.141], [2.022, 6.862, 5.26]]}}, "structure_relaxed_by_dft": {"cubic_cell_side_angstrom": 10.171, "positions_angstrom": {"Al": [[3.606, 5.645, 0.039]], "N": [[9.292, 0.649, 4.722], [7.879, 5.841, 0.111], [3.497, 1.547, 8.777], [6.283, 7.822, 1.368], [5.535, 8.636, 4.325], [1.574, 1.435, 3.55], [4.8, 9.52, 9.717], [0.35, 6.68, 1.319], [9.302, 0.409, 7.724], [1.764, 4.261, 3.055], [6.694, 4.572, 7.737]], "O": [[7.465, 9.432, 6.139], [7.547, 2.518, 1.246], [5.092, 1.729, 0.901], [6.017, 2.684, 3.241], [5.49, 5.384, 0.2], [9.58, 1.444, 0.022], [6.762, 5.26, 2.622], [9.01, 7.847, 7.744], [1.995, 2.413, 0.906], [4.389, 9.875, 6.711], [9.759, 4.109, 0.725], [3.05, 8.092, 5.384], [6.179, 1.875, 8.739], [6.631, 0.184, 2.352], [2.723, 5.404, 5.428], [6.821, 6.86, 5.964], [0.027, 5.819, 8.835], [7.456, 1.942, 6.44], [7.486, 9.334, 9.413], [0.931, 6.935, 6.453], [6.188, 7.205, 8.771], [7.785, 8.193, 3.682], [2.159, 0.944, 6.321], [3.504, 7.133, 9.346], [1.463, 6.864, 3.727], [3.749, 0.326, 4.308], [0.147, 9.529, 2.327], [3.264, 2.879, 4.971], [2.188, 8.809, 0.768], [9.946, 8.849, 9.933], [3.001, 6.04, 1.606], [3.01, 4.195, 9.476], [8.932, 5.5, 6.499], [1.067, 2.49, 8.543], [6.863, 4.407, 5.051], [2.398, 9.339, 8.366], [4.503, 4.739, 3.709], [8.656, 2.98, 8.439], [9.918, 2.219, 2.378]], "Si": [[1.6, 5.942, 2.374], [6.621, 5.66, 9.077], [8.951, 9.169, 8.69], [9.774, 1.795, 8.616], [9.858, 6.515, 7.39], [9.114, 2.633, 0.995], [6.647, 6.132, 1.294], [3.041, 4.314, 4.283], [3.198, 8.671, 9.635], [7.327, 5.357, 6.273], [6.31, 1.732, 1.968], [6.477, 8.794, 2.836], [6.175, 8.482, 9.839], [7.164, 2.782, 7.81], [0.047, 0.626, 3.408], [1.427, 2.696, 2.408], [3.101, 0.368, 7.526], [2.4, 2.713, 9.479], [6.998, 8.251, 5.149], [4.2, 9.227, 5.19], [4.958, 1.113, 9.559], [0.607, 8.497, 1.102], [6.029, 4.246, 3.678], [2.655, 1.391, 4.826], [9.603, 5.68, 0.188], [8.444, 0.597, 6.13], [2.027, 6.858, 5.263]]}}, "run_times": ["a learned potential's quench at 7 K/ps in LAMMPS, 4 melts to a run, 4 runs (399 to 402 atoms): 4,687 to 5,876 s each on 4 vCPUs (AMD EPYC).", "a learned potential's quench of 6 small cells in LAMMPS (80 atoms): 298 s on 4 vCPUs (AMD EPYC).", "r²SCAN relaxation, 6 runs (78 to 80 atoms): 17 to 50 s each on 16 vCPUs (AMD EPYC, Intel Xeon).", "r²SCAN single point, 6 runs (78 to 80 atoms): 5 to 13 s each on 16 vCPUs (AMD EPYC, Intel Xeon).", "HSE06 single point, 6 runs (78 to 80 atoms): 14 to 25 s each on 16 vCPUs (AMD EPYC, Intel Xeon)."]}